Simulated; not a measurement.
{"material": "Cmc2₁ Zn₂PN₃(100) on Pnma GdGaO₃(110)", "family": "junctions of semiconductors and insulators", "design": {"substrate": "GdGaO3", "film": "Zn2PN3", "fit": 1}, "method": "One abrupt interface between two stoichiometric slabs in vacuum, at 0 K, with the film strained to the substrate. Indices are on the axes of each space group's standard setting. Each crystal was relaxed beforehand in r²SCAN+rVV10 in VASP. The learned potential PET-MAD ranked its faces and endings, and with D3 chose the arrangement, and but for magnetic metals and some other magnets set the film's thinning and inner displacements and each slab's far face, which DFT holds as they are. r²SCAN+rVV10 in our DFT code (PAW, 480 eV, dipole correction) relaxed up to 6 Å on each side of the interface, and the same atoms of each slab alone, for up to three pairs of endings. The values are those of the pair with the highest work of separation less the cost of its two cuts, which is the potential's less what the bare slabs gain in DFT. Band edges are those of the unstrained bulk crystals in HSE06, plus any spin–orbit shift from r²SCAN in VASP, lined up by the atoms' potentials in each slab's middle, and followed to the interface along any field there.", "check_against_measurements": {"summary": "The valence offsets were compared with published measurements on 103 pairs, whatever face was measured, and the conduction offsets on 40, many of them derived from measured gaps. They were 0.91 and 0.93 eV off (root mean square). Half of the valence offsets were within 0.38 eV, but 19 missed by over 1 eV, and the worst by 3.9 eV. Sorted afterwards, those with a face that is said to be made neutral by a partly filled plane, or with a warning of a field, did no better than predicting no change, and those with a gap of over 6 eV were about 1.2 eV off. The work and the dipole are unchecked. About a fifth of the library was added after this comparison: most of its magnets, ordered alloys and semimetals, every crystal of over 24 atoms, and those with Pr, Nd or a noble gas.", "properties": {"valence offset": {"bar": "missed, with a mean error in a change of 0.92 eV, against a bar of 0.35 and 1.76 for predicting no change", "least_change_taken_as_resolved": "0.95 eV"}, "conduction offset": {"bar": "missed, with a mean error in a change of 0.70 eV, against a bar of 0.35 and 1.42 for predicting no change", "least_change_taken_as_resolved": "0.95 eV"}}}, "known_limit": "Where our DFT code holds a lanthanide's 4f shell in the core, it uses pslibrary's PAW files with an added f projector. That projector was set by agreement with VASP, so a repeat in VASP isn't wholly independent.", "warnings": ["The 4f electrons of Gd are held in the core, as for a trivalent atom, by pslibrary's PAW files with an added f projector that was set by agreement with VASP.", "Nothing tests how far the two crystals would react in time, or whether this interface could be grown. Other faces, endings or oxygen contents can give very different values."], "caution": "Some of these results are doubtful; see the notes after them.", "substrate": {"formula": "GdGaO3", "space_group": "Pnma", "lattice_lengths_A": [5.528, 7.578, 5.285], "face": "(110)", "cells_in_the_ending": 1, "outer_planes_before_relaxing": "O₂, GdO at 0.5 Å, Ga₂ at 1.3 Å, GdO at 2.0 Å (the cut goes through a plane of GdO₄, and leaves it partly filled, with O₂)", "on_the_relaxed_bare_face": "each element's outermost atom lies at a depth of 0.0 Å for O, 0.4 Å for Gd and 1.2 Å for Ga", "hse06_gap_eV": 5.82, "r2scan_rvv10_gap_without_spin_orbit_coupling_eV": 4.77, "spin_orbit_coupling_included": true, "bare_ionisation_energy_eV": 7.89, "bare_electron_affinity_eV": 2.07}, "film": {"formula": "Zn2PN3", "space_group": "Cmc2_1", "lattice_lengths_A": [9.309, 5.438, 4.92], "face": "(100)", "cells_in_the_ending": 1, "outer_planes_before_relaxing": "Zn₂N₂, P₂N₂ at 1.5 Å, Zn₂N₂ at 3.0 Å", "on_the_relaxed_bare_face": "each element's outermost atom lies at a depth of 0.0 Å for N, 0.0 Å for Zn and 1.4 Å for P", "note": "The lattice lengths are the unstrained crystal's, and the bare levels the strained film's.", "hse06_gap_eV": 4.21, "r2scan_rvv10_gap_without_spin_orbit_coupling_eV": 3.13, "spin_orbit_coupling_included": true, "bare_ionisation_energy_eV": 5.67, "bare_electron_affinity_eV": 1.46}, "fit": "2 cells of Zn₂PN₃(100) on 1 of GdGaO₃(110), with [010] along [001], in 49.6 Å² and 186 atoms; the film is strained by −2.8% and −4.7% in the plane and +3.0% along its normal", "values": {"valence_offset_eV": 2.89, "conduction_offset_eV": 1.28, "work_of_separation_J_per_m2": 1.66, "shortest_distance_across_A": 1.99, "interface_dipole_eV": 0.67, "alignment": "staggered (type II), with the lower conduction edge in GdGaO₃ and the higher valence edge in Zn₂PN₃"}, "standard_errors": {}, "definitions": {"valence_offset_eV": "The film's valence edge less the substrate's.", "conduction_offset_eV": "The film's conduction edge less the substrate's.", "work_of_separation_J_per_m2": "The energy to part the interface into two relaxed slabs, with the film still strained.", "shortest_distance_across_A": "The shortest distance between an atom of the substrate and one of the film.", "interface_dipole_eV": "How far joining raises the film's levels against the substrate's, from where a common vacuum level puts them."}, "search": ["the learned potential PET-MAD, with D3's dispersion, relaxed 32 placings of 2 pairs of endings, and has a work of separation of 1.70 J/m² for this one", "GdGaO₃ ends, before relaxing and in one cell of its face, in O₂, GdO at 0.5 Å, Ga₂ at 1.3 Å, GdO at 2.0 Å (the cut goes through a plane of GdO₄, and leaves it partly filled, with O₂)", "Zn₂PN₃ ends, before relaxing and in one cell of its face, in Zn₂N₂, P₂N₂ at 1.5 Å, Zn₂N₂ at 3.0 Å", "the potential has no spin, and was given Y in place of Gd"], "other_endings": ["in the same DFT with GdGaO₃ ending in GdO, O at 0.4 Å, O at 0.7 Å, Ga₂ at 1.4 Å (the cut goes through a plane of Gd₂O₄, and leaves it partly filled, with GdO₂), which ranks 0.25 J/m² behind: valence offset +3.21 eV, conduction offset +1.60 eV, dipole +2.20 eV and work of separation 1.46 J/m², with a bare ionisation energy of 6.69 eV for GdGaO₃ and Zn–O nearest across (its joined cell's furthest atom, of O, moved 1.25 Å; less sure, for a rearranged joined cell)"], "bonding": "shortest distance across 1.99 Å (Zn–O, the film's atom first); contacts within 1.17 times their covalent radii and 0.7 Å of both atoms' shortest: Zn–O 6.1 per nm² at 1.99–2.00 Å, N–Gd 2.0 per nm² at 2.31 Å", "structure": {"cell_A": [[5.285, 0.0, 0.0], [0.0, 9.381, 0.0], [0.0, 0.0, 53.76]], "symbols": "O O Gd O Ga Ga O Gd O O O O Gd O Ga Ga O Gd O O O O Gd O Ga Ga O Gd O O O O Gd O Ga Ga O Gd O O O O Gd O Ga Ga O Gd O O O O Gd O Ga Ga O Gd O O O O Gd O Ga Ga O Gd O O O O Gd O Ga Ga O Gd O O O O Gd O Ga Ga O Gd O O Zn Zn N N P P N N N N Zn Zn Zn Zn N N P P N N N N Zn Zn Zn Zn N N P P N N N N Zn Zn Zn Zn N N P P N N N N Zn Zn Zn Zn N N P P N N N N Zn Zn Zn Zn N N P P N N N N Zn Zn Zn Zn N N P P N N N N Zn Zn Zn Zn N N P P N N N N Zn Zn", "substrate_atoms": 90, "positions_from_the_learned_potential_A": [[2.1, 7.2, 7.34], [4.51, 8.83, 7.75], [0.09, 6.83, 7.82], [4.22, 4.75, 7.89], [0.12, 3.78, 8.83], [2.88, 8.29, 8.54], [1.42, 2.53, 9.02], [0.03, 0.68, 9.39], [0.81, 5.4, 9.56], [3.77, 7.03, 9.76], [1.09, 8.1, 9.76], [3.12, 0.43, 9.8], [2.94, 5.0, 9.83], [4.21, 2.98, 10.11], [2.56, 2.05, 10.72], [0.09, 6.75, 10.84], [0.99, 1.09, 11.44], [2.56, 8.49, 11.62], [2.06, 3.7, 11.64], [4.28, 5.37, 11.85], [1.61, 6.45, 12.0], [4.73, 8.14, 12.07], [5.18, 3.31, 12.2], [3.65, 1.38, 12.35], [0.0, 0.39, 12.99], [2.64, 5.08, 12.99], [1.6, 8.81, 13.65], [0.09, 6.82, 13.83], [0.53, 2.02, 13.98], [3.69, 3.79, 14.1], [1.05, 4.75, 14.12], [3.17, 6.52, 14.24], [2.73, 1.72, 14.39], [4.24, 9.11, 14.56], [2.64, 8.15, 15.23], [0.0, 3.46, 15.23], [1.05, 7.18, 15.89], [2.55, 5.19, 16.06], [2.12, 0.39, 16.21], [4.24, 2.16, 16.34], [1.6, 3.12, 16.35], [4.76, 4.89, 16.48], [5.2, 0.09, 16.62], [3.69, 7.48, 16.8], [0.0, 6.52, 17.46], [2.64, 1.83, 17.46], [1.6, 5.55, 18.12], [0.09, 3.56, 18.29], [0.53, 8.14, 18.44], [3.69, 0.53, 18.57], [1.05, 1.49, 18.58], [3.17, 3.26, 18.71], [2.73, 7.84, 18.86], [4.24, 5.86, 19.03], [2.64, 4.89, 19.69], [0.0, 0.2, 19.69], [1.05, 3.92, 20.35], [2.55, 1.93, 20.53], [2.12, 6.52, 20.67], [4.24, 8.28, 20.8], [1.6, 9.24, 20.82], [4.76, 1.63, 20.94], [5.2, 6.21, 21.09], [3.69, 4.23, 21.26], [0.01, 3.26, 21.89], [2.64, 7.94, 21.94], [1.64, 2.27, 22.58], [0.1, 0.33, 22.71], [0.54, 4.89, 22.87], [3.65, 6.59, 22.97], [1.01, 7.67, 23.08], [3.23, 9.33, 23.32], [2.72, 4.54, 23.24], [4.3, 2.55, 23.48], [2.71, 1.62, 24.18], [5.19, 6.32, 24.09], [1.07, 0.7, 24.83], [2.41, 8.03, 25.11], [2.16, 3.24, 25.09], [4.18, 4.92, 25.16], [1.47, 6.02, 25.18], [4.56, 7.73, 25.37], [5.26, 2.97, 25.49], [3.86, 1.21, 25.99], [5.16, 9.34, 26.15], [2.5, 4.78, 26.25], [1.12, 8.39, 27.06], [0.02, 6.3, 27.16], [0.88, 4.22, 27.17], [3.15, 6.16, 27.29], [0.3, 1.17, 46.39], [4.0, 8.2, 46.4], [0.59, 8.65, 46.41], [3.71, 1.61, 46.42], [3.03, 1.25, 45.01], [1.28, 8.29, 45.01], [2.81, 8.96, 44.98], [1.5, 1.93, 44.98], [3.76, 1.64, 43.63], [0.55, 8.68, 43.63], [3.92, 8.29, 43.36], [0.39, 1.26, 43.36], [3.03, 1.26, 41.81], [1.27, 8.31, 41.81], [3.19, 8.68, 41.56], [1.12, 1.66, 41.56], [0.37, 1.26, 40.19], [3.93, 8.29, 40.19], [0.16, 8.98, 40.19], [4.13, 1.93, 40.19], [1.12, 1.66, 38.83], [3.2, 8.68, 38.83], [1.28, 8.3, 38.59], [3.03, 1.26, 38.58], [0.39, 1.26, 37.01], [3.92, 8.3, 37.0], [0.55, 8.68, 36.77], [3.76, 1.66, 36.76], [3.02, 1.26, 35.4], [1.29, 8.29, 35.4], [2.8, 8.98, 35.4], [1.49, 1.93, 35.4], [3.76, 1.66, 34.04], [0.55, 8.69, 34.04], [3.92, 8.32, 33.77], [0.39, 1.27, 33.76], [3.03, 1.27, 32.23], [1.28, 8.29, 32.23], [3.19, 8.7, 31.96], [1.13, 1.68, 31.96], [0.39, 1.25, 30.59], [3.94, 8.32, 30.58], [0.2, 8.96, 30.66], [4.15, 1.93, 30.65], [1.05, 1.58, 29.16], [3.32, 8.73, 29.17], [1.4, 8.4, 29.04], [2.98, 1.27, 29.15], [0.3, 5.86, 46.39], [4.0, 3.51, 46.4], [0.59, 3.96, 46.41], [3.71, 6.3, 46.42], [3.03, 5.94, 45.01], [1.28, 3.6, 45.01], [2.81, 4.27, 44.98], [1.5, 6.62, 44.98], [3.76, 6.33, 43.63], [0.55, 3.99, 43.63], [3.92, 3.6, 43.36], [0.39, 5.95, 43.36], [3.03, 5.95, 41.81], [1.27, 3.62, 41.81], [3.19, 3.99, 41.56], [1.12, 6.35, 41.56], [0.37, 5.95, 40.19], [3.93, 3.6, 40.19], [0.16, 4.29, 40.19], [4.13, 6.62, 40.19], [1.12, 6.35, 38.83], [3.2, 3.99, 38.83], [1.28, 3.61, 38.59], [3.03, 5.95, 38.58], [0.39, 5.95, 37.01], [3.92, 3.61, 37.0], [0.55, 3.99, 36.77], [3.76, 6.35, 36.76], [3.02, 5.95, 35.4], [1.29, 3.6, 35.4], [2.8, 4.29, 35.4], [1.49, 6.62, 35.4], [3.75, 6.36, 34.04], [0.54, 3.99, 34.04], [3.91, 3.62, 33.78], [0.37, 5.95, 33.8], [3.0, 5.96, 32.24], [1.26, 3.64, 32.19], [3.19, 4.01, 31.99], [1.07, 6.33, 31.99], [0.31, 5.96, 30.62], [3.9, 3.6, 30.59], [0.14, 4.29, 30.58], [4.07, 6.63, 30.63], [1.0, 6.43, 29.26], [3.15, 3.9, 29.22], [1.22, 3.52, 28.99], [2.87, 5.85, 29.19]], "relaxed_positions_A": [[2.1, 7.2, 7.34], [4.51, 8.83, 7.75], [0.09, 6.83, 7.82], [4.22, 4.75, 7.89], [0.12, 3.78, 8.83], [2.88, 8.29, 8.54], [1.42, 2.53, 9.02], [0.03, 0.68, 9.39], [0.81, 5.4, 9.56], [3.77, 7.03, 9.76], [1.09, 8.1, 9.76], [3.12, 0.43, 9.8], [2.94, 5.0, 9.83], [4.21, 2.98, 10.11], [2.56, 2.05, 10.72], [0.09, 6.75, 10.84], [0.99, 1.09, 11.44], [2.56, 8.49, 11.62], [2.06, 3.7, 11.64], [4.28, 5.37, 11.85], [1.61, 6.45, 12.0], [4.73, 8.14, 12.07], [5.18, 3.31, 12.2], [3.65, 1.38, 12.35], [0.0, 0.39, 12.99], [2.64, 5.08, 12.99], [1.6, 8.81, 13.65], [0.09, 6.82, 13.83], [0.53, 2.02, 13.98], [3.69, 3.79, 14.1], [1.05, 4.75, 14.12], [3.17, 6.52, 14.24], [2.73, 1.72, 14.39], [4.24, 9.11, 14.56], [2.64, 8.15, 15.23], [0.0, 3.46, 15.23], [1.05, 7.18, 15.89], [2.55, 5.19, 16.06], [2.12, 0.39, 16.21], [4.24, 2.16, 16.34], [1.6, 3.12, 16.35], [4.76, 4.89, 16.48], [5.2, 0.09, 16.62], [3.69, 7.48, 16.8], [0.0, 6.52, 17.46], [2.64, 1.83, 17.46], [1.6, 5.55, 18.12], [0.09, 3.56, 18.29], [0.53, 8.14, 18.44], [3.69, 0.53, 18.57], [1.05, 1.49, 18.58], [3.17, 3.26, 18.71], [2.73, 7.84, 18.86], [4.24, 5.86, 19.03], [2.64, 4.89, 19.69], [0.0, 0.2, 19.69], [1.05, 3.92, 20.35], [2.55, 1.93, 20.53], [2.12, 6.52, 20.67], [4.24, 8.28, 20.8], [1.6, 9.24, 20.82], [4.76, 1.63, 20.94], [5.2, 6.21, 21.09], [3.69, 4.23, 21.26], [0.0, 3.25, 21.92], [2.64, 7.94, 21.97], [1.62, 2.28, 22.6], [0.1, 0.32, 22.75], [0.5, 4.86, 22.89], [3.67, 6.61, 22.98], [1.02, 7.63, 23.05], [3.18, 9.34, 23.31], [2.71, 4.54, 23.28], [4.27, 2.55, 23.49], [2.7, 1.61, 24.21], [5.2, 6.31, 24.1], [1.07, 0.72, 24.87], [2.43, 8.01, 25.19], [2.17, 3.23, 25.13], [4.17, 4.93, 25.2], [1.48, 5.99, 25.15], [4.63, 7.75, 25.32], [5.24, 2.97, 25.56], [3.82, 1.14, 25.96], [5.17, 9.35, 26.18], [2.5, 4.79, 26.29], [1.12, 8.41, 27.1], [0.01, 6.32, 27.2], [0.91, 4.25, 27.2], [3.08, 6.29, 27.22], [0.32, 1.22, 46.39], [4.01, 8.25, 46.39], [0.6, 8.7, 46.41], [3.73, 1.66, 46.41], [3.04, 1.3, 45.01], [1.3, 8.34, 45.01], [2.82, 9.01, 44.97], [1.51, 1.98, 44.97], [3.77, 1.69, 43.62], [0.56, 8.73, 43.62], [3.93, 8.34, 43.36], [0.4, 1.31, 43.36], [3.05, 1.31, 41.81], [1.29, 8.36, 41.8], [3.21, 8.73, 41.56], [1.13, 1.71, 41.55], [0.39, 1.31, 40.19], [3.95, 8.34, 40.19], [0.18, 9.03, 40.19], [4.14, 1.98, 40.19], [1.13, 1.71, 38.83], [3.21, 8.73, 38.82], [1.29, 8.35, 38.58], [3.05, 1.31, 38.58], [0.4, 1.31, 37.01], [3.94, 8.35, 37.0], [0.57, 8.73, 36.76], [3.77, 1.71, 36.76], [3.03, 1.31, 35.39], [1.3, 8.34, 35.39], [2.82, 9.03, 35.39], [1.5, 1.98, 35.4], [3.77, 1.7, 34.03], [0.57, 8.74, 34.03], [3.93, 8.36, 33.77], [0.41, 1.32, 33.77], [3.05, 1.33, 32.21], [1.31, 8.34, 32.23], [3.22, 8.76, 31.94], [1.14, 1.72, 31.95], [0.41, 1.3, 30.57], [3.98, 8.36, 30.57], [0.22, 9.02, 30.64], [4.17, 1.99, 30.6], [1.09, 1.63, 29.14], [3.36, 8.73, 29.14], [1.43, 8.41, 29.08], [3.0, 1.26, 29.14], [0.32, 5.91, 46.39], [4.01, 3.56, 46.39], [0.6, 4.01, 46.41], [3.73, 6.35, 46.41], [3.04, 5.99, 45.01], [1.3, 3.65, 45.01], [2.82, 4.32, 44.97], [1.51, 6.67, 44.97], [3.77, 6.38, 43.62], [0.56, 4.04, 43.62], [3.93, 3.65, 43.36], [0.4, 6.0, 43.36], [3.05, 6.0, 41.81], [1.29, 3.67, 41.8], [3.21, 4.04, 41.56], [1.13, 6.4, 41.55], [0.39, 6.0, 40.19], [3.95, 3.65, 40.19], [0.18, 4.34, 40.19], [4.14, 6.67, 40.19], [1.13, 6.4, 38.83], [3.21, 4.04, 38.82], [1.29, 3.66, 38.58], [3.05, 6.0, 38.58], [0.4, 6.0, 37.01], [3.94, 3.66, 37.0], [0.57, 4.04, 36.76], [3.77, 6.4, 36.76], [3.03, 6.0, 35.39], [1.3, 3.65, 35.39], [2.82, 4.34, 35.39], [1.5, 6.67, 35.4], [3.76, 6.4, 34.02], [0.56, 4.04, 34.02], [3.93, 3.66, 33.77], [0.38, 6.0, 33.81], [3.01, 5.99, 32.24], [1.29, 3.66, 32.2], [3.21, 4.04, 31.94], [1.09, 6.38, 32.0], [0.34, 6.0, 30.64], [3.94, 3.65, 30.56], [0.18, 4.34, 30.59], [4.1, 6.68, 30.64], [1.02, 6.46, 29.28], [3.23, 4.0, 29.16], [1.3, 3.57, 29.03], [2.89, 5.94, 29.18]], "largest_force_eV_per_A": 0.027}, "notes_on_the_results": {"warnings": ["GdGaO₃'s bare levels, and so the dipole, are those of its partly filled plane, and may be far from a real surface's. So may the line-up, where the crystals hardly bond."]}, "run_times": ["structure search with the learned potential PET-MAD and D3 (186 atoms): 614 s on 16 vCPUs (AMD EPYC).", "r²SCAN+rVV10 potentials and edges of a bulk crystal in our DFT code (20 atoms): 6 s on 16 vCPUs (AMD EPYC).", "HSE06 band edges of a bulk crystal in our DFT code (20 atoms): 21 s on 60 vCPUs (AMD EPYC).", "r²SCAN+rVV10 potentials and edges of a bulk crystal in our DFT code (12 atoms): 5 s on 16 vCPUs (AMD EPYC).", "HSE06 band edges of a bulk crystal in our DFT code (12 atoms): 9 s on 16 vCPUs (AMD EPYC).", "r²SCAN+rVV10 relaxation of a slab in our DFT code, 7 runs (90 to 186 atoms): 533 to 5,842 s each on 16 vCPUs (Intel Xeon).", "r²SCAN+rVV10 single point of a slab in our DFT code, 4 runs (90 to 186 atoms): 123 to 1,196 s each on 16 vCPUs (Intel Xeon).", "r²SCAN+rVV10 relaxation of a slab in our DFT code (96 atoms): 104 s on 16 vCPUs (Intel Xeon).", "r²SCAN+rVV10 single point of a slab in our DFT code (96 atoms): 29 s on 16 vCPUs (Intel Xeon)."]}